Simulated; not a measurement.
{"series": "Sn clusters on bare β-Si₃N₄(0001)", "what_changes": "the number of atoms", "about": "These values are gathered from the members' own records, and the series may have further members that aren't given here. A pair of members is compared in the methods that have both. The methods disagree on it if two put it in opposite orders, each by more than any stated margin, and it's otherwise too close to tell if one is within that margin. Signs are counted likewise. A percentage is null where the mean size is within the margin. Agreement between methods doesn't show that they're right.", "quantities": [{"quantity": "binding of the last atom, against a lone adatom, in eV", "methods_and_checks": ["Slab DFT in our DFT code, on the lowest flat and heaped clusters that a search with learned potentials and DFT found. Each semilocal method relaxed those, and any hybrid's or VASP's values are single points. A positive binding is a gain. One that breaks or much stretches a bond of the slab counts as reacted, and is used only where no other was found, or where most clusters react. A cluster is heaped if an atom sits on top of others, or stands over 1.2 Å above one and clearly further from the slab, so an upright one counts. Any other is called flat, and can be tilted, puckered or even three-dimensional. Either may be a saddle. This method missed our own marks against measurements. In r²SCAN+rVV10, dimers' binding on metals had a median error of 47% (0.09 eV; always guessing the measured median gives 34%), too strong in 6 of 14, with the right sign in 10 of 11 changes over 0.1 eV. Lone atoms' binding, nearly all on metals, had a median error of 26% (0.53 eV; always guessing the measured median gives 15%), too strong in 21 of 26, with the right sign in 48 of 62 changes over 0.1 eV. Whether the flat cluster of six is the lower gave the observed wetting in 50 of 59 pairs, and wrongly said 'wets' in 9 and 'does not wet' in 0, while guessing that metals alone are wetted gets 50. No nitride, silica or passivated face was among these. The search can miss a form's lowest cluster, and the slab, its mesh or a sheet's cell can be too small. A search of twice the effort from another seed, on 25 random pairs whose surface mostly stays intact, ended over 0.1 eV lower for 8 of 129 structures and as much higher for 1 (by at most 1.2 eV, or 11% of that one's binding against free atoms). It found 6 forms that the first hadn't, and missed 3. With a denser mesh (and a metal one layer thicker) or a wider sheet, the binding per atom of 12 clusters of four against free atoms moved by at most 0.09 eV (2%). Heaped less flat moved by at most 0.11 eV (10% of its mean size), but for one case whose new search missed the lowest heap, by 2.0 eV."], "members": [{"member": "2 atoms", "note": "Its own record lists doubts.", "r²SCAN+rVV10": 0.5, "PBEsol": 0.45, "rev-vdW-DF2": 0.3, "HSE06+D3(BJ)": 0.52}, {"member": "3 atoms", "note": "Its own record lists doubts.", "r²SCAN+rVV10": 0.72, "PBEsol": 0.71, "rev-vdW-DF2": 0.67}, {"member": "4 atoms", "note": "Its own record lists doubts.", "r²SCAN+rVV10": 0.35, "PBEsol": 0.33}, {"member": "5 atoms", "note": "Its own record lists doubts.", "r²SCAN+rVV10": 0.53, "PBEsol": 0.52}, {"member": "6 atoms", "note": "Its own record lists doubts.", "r²SCAN+rVV10": 0.82, "PBEsol": 0.8, "rev-vdW-DF2": 0.7}], "agreement": {"margin": 0.05, "all methods": {"on_each_member's_sign": {"agree": 5, "disagree": 0}, "on_each_pair's_order": {"agree": 8, "disagree": 0, "too_close_to_tell": 2}}, "PBEsol against r²SCAN+rVV10": {"on_each_member's_sign": {"agree": 5, "disagree": 0}, "on_each_pair's_order": {"agree": 9, "disagree": 0, "too_close_to_tell": 1}, "mean_difference": -0.022, "mean_absolute_difference_as_percent_of_the_mean_size": 3.8, "mean_absolute_difference_in_changes_between_members_as_percent_of_their_mean_size": 7.8}, "rev-vdW-DF2 against r²SCAN+rVV10": {"on_each_member's_sign": {"agree": 3, "disagree": 0}, "on_each_pair's_order": {"agree": 2, "disagree": 0, "too_close_to_tell": 1}, "mean_difference": -0.123, "mean_absolute_difference_as_percent_of_the_mean_size": 18.1, "mean_absolute_difference_in_changes_between_members_as_percent_of_their_mean_size": 46.9}}}, {"quantity": "heaped less flat, for the whole cluster (positive if flat is lower), in eV", "methods_and_checks": ["Slab DFT in our DFT code, on the lowest flat and heaped clusters that a search with learned potentials and DFT found. Each semilocal method relaxed those, and any hybrid's or VASP's values are single points. A positive binding is a gain. One that breaks or much stretches a bond of the slab counts as reacted, and is used only where no other was found, or where most clusters react. A cluster is heaped if an atom sits on top of others, or stands over 1.2 Å above one and clearly further from the slab, so an upright one counts. Any other is called flat, and can be tilted, puckered or even three-dimensional. Either may be a saddle. This method missed our own marks against measurements. In r²SCAN+rVV10, dimers' binding on metals had a median error of 47% (0.09 eV; always guessing the measured median gives 34%), too strong in 6 of 14, with the right sign in 10 of 11 changes over 0.1 eV. Lone atoms' binding, nearly all on metals, had a median error of 26% (0.53 eV; always guessing the measured median gives 15%), too strong in 21 of 26, with the right sign in 48 of 62 changes over 0.1 eV. Whether the flat cluster of six is the lower gave the observed wetting in 50 of 59 pairs, and wrongly said 'wets' in 9 and 'does not wet' in 0, while guessing that metals alone are wetted gets 50. No nitride, silica or passivated face was among these. The search can miss a form's lowest cluster, and the slab, its mesh or a sheet's cell can be too small. A search of twice the effort from another seed, on 25 random pairs whose surface mostly stays intact, ended over 0.1 eV lower for 8 of 129 structures and as much higher for 1 (by at most 1.2 eV, or 11% of that one's binding against free atoms). It found 6 forms that the first hadn't, and missed 3. With a denser mesh (and a metal one layer thicker) or a wider sheet, the binding per atom of 12 clusters of four against free atoms moved by at most 0.09 eV (2%). Heaped less flat moved by at most 0.11 eV (10% of its mean size), but for one case whose new search missed the lowest heap, by 2.0 eV."], "members": [{"member": "3 atoms", "note": "Its own record lists doubts.", "r²SCAN+rVV10": 2.89}, {"member": "4 atoms", "note": "Its own record lists doubts.", "r²SCAN+rVV10": 1.17, "PBEsol": 1.17, "HSE06+D3(BJ)": 1.25}, {"member": "5 atoms", "note": "Its own record lists doubts.", "r²SCAN+rVV10": 1.36, "PBEsol": 1.33, "rev-vdW-DF2": 1.51}, {"member": "6 atoms", "note": "Its own record lists doubts.", "r²SCAN+rVV10": 1.7, "PBEsol": 1.65, "rev-vdW-DF2": 1.82, "HSE06+D3(BJ)": 1.88}], "agreement": {"margin": 0.05, "all methods": {"on_each_member's_sign": {"agree": 3, "disagree": 0}, "on_each_pair's_order": {"agree": 3, "disagree": 0}}, "PBEsol against r²SCAN+rVV10": {"on_each_member's_sign": {"agree": 3, "disagree": 0}, "on_each_pair's_order": {"agree": 3, "disagree": 0}, "mean_difference": -0.0267, "mean_absolute_difference_as_percent_of_the_mean_size": 1.9, "mean_absolute_difference_in_changes_between_members_as_percent_of_their_mean_size": 9.4}, "HSE06+D3(BJ) against r²SCAN+rVV10": {"on_each_member's_sign": {"agree": 2, "disagree": 0}, "on_each_pair's_order": {"agree": 1, "disagree": 0}, "mean_difference": 0.13, "mean_absolute_difference_as_percent_of_the_mean_size": 9.1, "mean_absolute_difference_in_changes_between_members_as_percent_of_their_mean_size": 18.9}, "rev-vdW-DF2 against r²SCAN+rVV10": {"on_each_member's_sign": {"agree": 2, "disagree": 0}, "on_each_pair's_order": {"agree": 1, "disagree": 0}, "mean_difference": 0.135, "mean_absolute_difference_as_percent_of_the_mean_size": 8.8, "mean_absolute_difference_in_changes_between_members_as_percent_of_their_mean_size": 8.8}}}]}